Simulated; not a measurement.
{"material": "YNi2Si2", "structure_type": "ThCr2Si2 type", "space_group": "I4/mmm (139)", "method": "Plane-wave PAW DFT, on a perfect, fully ordered crystal. r²SCAN, PBEsol and RPBE each relaxed it at 0 K within its space group, and searched its primitive cell for a lower electronic or magnetic state. Each keeps its own lattice. The main method is r²SCAN, whose lattice and moments any further method takes, with no such search. Spin–orbit coupling is left out unless it's named. The values are thermal means at 295 K over the interpolated bands' Fermi surface, of both spins. ρλ is the resistivity times the mean free path if every state has the same path, and at equal specularity and reflection a lower one usually means that walls and grain boundaries cost less. Its mean is that of the mean conductivity. The ballistic conductance is per area of the named plane. Sheets are counted in the double-zone scheme where the space group sticks bands together. These values have no lab check of their own.", "conventional_cell_by_method": {"r²SCAN": {"a_A": 3.9479, "c_A": 9.4912}, "PBEsol": {"a_A": 3.9218, "c_A": 9.4598}, "RPBE": {"a_A": 3.9989, "c_A": 9.6246}}, "primitive_cell_in_r²SCAN": {"vectors_A": [[-1.974, 1.974, 4.7456], [1.974, -1.974, 4.7456], [1.974, 1.974, -4.7456]], "fractional_sites": [["Y", 0.0, 0.0, 0.0], ["Si", 0.6282, 0.6282, 0.0], ["Si", 0.3718, 0.3718, 0.0], ["Ni", 0.25, 0.75, 0.5], ["Ni", 0.75, 0.25, 0.5]]}, "by_method": {"r²SCAN": {"rho_lambda_1e-16_ohm_m2": {"along a": 11.7, "along c": 8.4, "mean": 10.3}, "ballistic_conductance_1e15_S_m2": {"(001)": 0.788, "(100)": 0.671, "(110)": 0.641, "(101)": 0.714, "(111)": 0.669, "mean over all planes": 0.725}, "area_of_both_spins_per_A2": 29.6, "mean_speed_1e5_m_s": 5.45, "states_per_eV_and_atom": 0.626}, "PBEsol": {"rho_lambda_1e-16_ohm_m2": {"along a": 11.5, "along c": 7.94, "mean": 10.0}, "ballistic_conductance_1e15_S_m2": {"(001)": 0.827, "(100)": 0.684, "(110)": 0.656, "(101)": 0.731, "(111)": 0.685, "mean over all planes": 0.748}, "area_of_both_spins_per_A2": 30.5, "mean_speed_1e5_m_s": 5.16, "states_per_eV_and_atom": 0.675}, "RPBE": {"rho_lambda_1e-16_ohm_m2": {"along a": 12.2, "along c": 8.13, "mean": 10.4}, "ballistic_conductance_1e15_S_m2": {"(001)": 0.804, "(100)": 0.652, "(110)": 0.625, "(101)": 0.699, "(111)": 0.654, "mean over all planes": 0.718}, "area_of_both_spins_per_A2": 29.3, "mean_speed_1e5_m_s": 5.0, "states_per_eV_and_atom": 0.7}, "r²SCAN with spin–orbit coupling": {"rho_lambda_1e-16_ohm_m2": {"along a": 11.7, "along c": 8.5, "mean": 10.4}, "ballistic_conductance_1e15_S_m2": {"(001)": 0.78, "(100)": 0.667, "(110)": 0.639, "(101)": 0.71, "(111)": 0.667, "mean over all planes": 0.721}, "area_of_both_spins_per_A2": 29.4, "mean_speed_1e5_m_s": 5.41, "states_per_eV_and_atom": 0.626}, "LAK": {"rho_lambda_1e-16_ohm_m2": {"along a": 11.7, "along c": 8.6, "mean": 10.4}, "ballistic_conductance_1e15_S_m2": {"(001)": 0.773, "(100)": 0.671, "(110)": 0.638, "(101)": 0.712, "(111)": 0.666, "mean over all planes": 0.72}, "area_of_both_spins_per_A2": 29.3, "mean_speed_1e5_m_s": 5.33, "states_per_eV_and_atom": 0.635}, "TASK": {"rho_lambda_1e-16_ohm_m2": {"along a": 11.7, "along c": 8.55, "mean": 10.4}, "ballistic_conductance_1e15_S_m2": {"(001)": 0.778, "(100)": 0.673, "(110)": 0.641, "(101)": 0.713, "(111)": 0.666, "mean over all planes": 0.721}, "area_of_both_spins_per_A2": 29.4, "mean_speed_1e5_m_s": 5.81, "states_per_eV_and_atom": 0.584}, "HSE06": {"rho_lambda_1e-16_ohm_m2": {"along a": 12.0, "along c": 7.85, "mean": 10.2}, "ballistic_conductance_1e15_S_m2": {"(001)": 0.831, "(100)": 0.664, "(110)": 0.635, "(101)": 0.715, "(111)": 0.665, "mean over all planes": 0.735}, "area_of_both_spins_per_A2": 29.9, "mean_speed_1e5_m_s": 7.14, "states_per_eV_and_atom": 0.471}}, "mean_rho_lambda": {"range_across_methods_as_percent_of_their_mean": 4.0, "over_copper's_in_the_same_functional": {"r²SCAN": 1.57, "PBEsol": 1.54, "RPBE": 1.51, "r²SCAN with spin–orbit coupling": 1.58, "LAK": 1.58, "TASK": 1.58, "HSE06": 1.55}}, "sheets_in_r²SCAN_at_0_K_with_at_least_1_percent_of_the_area": [{"copies": 1, "form": "open", "percent_of_the_area": 56.0, "mean_speed_1e5_m_s": 4.86}, {"copies": 1, "form": "open", "percent_of_the_area": 23.0, "mean_speed_1e5_m_s": 4.39}, {"copies": 1, "form": "closed, around holes", "percent_of_the_area": 22.0, "mean_speed_1e5_m_s": 7.69}], "percent_of_the_projected_states_within_0.1_eV_of_the_Fermi_level_in_r²SCAN": {"Y s": 1, "Y d": 22, "Si s": 2, "Si p": 22, "Si d": 1, "Ni s": 1, "Ni p": 2, "Ni d": 48}, "run_times": ["r²SCAN relaxation of the crystal, with a search for lower electronic states, in the DFT code (5 atoms): 318 s on 32 vCPUs (AMD EPYC).", "PBEsol relaxation of the crystal, with a search for lower electronic states, in the DFT code (5 atoms): 149 s on 32 vCPUs (AMD EPYC).", "RPBE relaxation of the crystal, with a search for lower electronic states, in the DFT code (5 atoms): 168 s on 32 vCPUs (AMD EPYC).", "r²SCAN Fermi surface, in the DFT code (5 atoms): 37 s on 16 vCPUs (AMD EPYC).", "PBEsol Fermi surface, in the DFT code (5 atoms): 16 s on 16 vCPUs (AMD EPYC).", "RPBE Fermi surface, in the DFT code (5 atoms): 18 s on 16 vCPUs (AMD EPYC).", "r²SCAN with spin–orbit coupling Fermi surface, in the DFT code (5 atoms): 61 s on 16 vCPUs (AMD EPYC).", "LAK Fermi surface, in the DFT code (5 atoms): 34 s on 16 vCPUs (AMD EPYC).", "TASK Fermi surface, in the DFT code (5 atoms): 32 s on 16 vCPUs (AMD EPYC).", "HSE06 Fermi surface, in the DFT code (5 atoms): 46 s on 16 vCPUs (AMD EPYC)."]}